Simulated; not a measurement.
{"material": "P4/mmm FeNi(100) on Fd-3m CoCr₂O₄(110)", "family": "metals on semiconductors and insulators", "design": {"substrate": "CoCr2O4", "film": "FeNi", "fit": 1}, "method": "One abrupt interface between two stoichiometric slabs in vacuum, at 0 K, with the film strained to the substrate. Indices are on the axes of each space group's standard setting. Each crystal was relaxed beforehand in r²SCAN+rVV10 in VASP. The learned potential PET-MAD ranked its faces and endings, and with D3 chose the arrangement, and but for magnetic metals and some other magnets set the film's thinning and inner displacements and each slab's far face, which DFT holds as they are. r²SCAN+rVV10 in our DFT code (PAW, 480 eV, dipole correction) relaxed up to 6 Å on each side of the interface, and the same atoms of each slab alone, for up to three pairs of endings. The values are those of the pair with the highest work of separation less the cost of its two cuts, which is the potential's less what the bare slabs gain in DFT. Band edges are those of the unstrained bulk crystals in HSE06, plus any spin–orbit shift from r²SCAN in VASP, lined up by the atoms' potentials in each slab's middle, and followed to the interface along any field there.", "check_against_measurements": {"summary": "The barriers were compared with published measurements on 249 pairs, whatever face was measured and with a pair's two barriers related by its measured gap, and were 0.45 eV off for electrons and 0.53 for holes (root mean square), with the largest misses on wide gaps. Their differences between two substrates under one metal beat predicting none, though for electrons only narrowly without the gaps of over 5 eV, but those between two metals on one substrate didn't: they were 0.44 eV off against 0.38, though 70% of those measured at 0.2 eV or more had the right sign. The works were compared with those of 62 pairs, mostly from liquid drops on ceramics or glass and then raised by 28% (the median by which the solid metals' calculated surface energies exceed their liquids' measured surface tensions), and were 0.76 J/m² too high on average, most of all on nitrides, SiC and diamond, and their differences were worse than predicting none (1.04 against 0.54 J/m²). The dipole is unchecked. Where two metals' barriers were calculated to differ by 0.65 eV or more, the measured difference was typically a third of that, so a ranking of metals is the calculation's, and may not hold in real contacts. The 25 electron barriers that were calculated at 0.6 eV or less, with 1.5 eV or more for holes, were 0.5 eV too low on average. About a fifth of the library was added after this comparison: most of its magnets, ordered alloys and semimetals, every crystal of over 24 atoms, and those with Pr, Nd or a noble gas. Eleven electron barriers with those metals, seven of them Cr's, were then 0.77 eV off, or 0.43 without Cr on BN, which was 2.2 eV too low. Three more were stopped unfinished.", "properties": {"electron barrier": {"bar": "missed, with an error in a change of substrate of 0.63 eV, against a bar of 0.40 and 1.31 for predicting no change", "least_change_taken_as_resolved": "0.65 eV"}, "hole barrier": {"bar": "missed, with an error in a change of substrate of 0.80 eV, against a bar of 0.40 and 1.71 for predicting no change", "least_change_taken_as_resolved": "0.8 eV"}}, "failed": {"a barrier's change between two metals on one substrate": "an error of 0.44 eV, against a bar of 0.40 and 0.38 for predicting no change", "work of separation": "an error in a change of 1.04 J/m², against a bar of 0.45 and 0.54 for predicting no change"}}, "known_limit": "Against measurements of liquid metals on crystals with a gap, this method's works of separation did worse than predicting no change. They are those of ideal, clean faces, and can be many times the measured ones, above all on diamond, SiC and nitrides. Our DFT code often warns that a k-mesh, which is shifted off Γ, lacks the crystal's symmetry. For 107 bulk crystals with that warning, the HSE06 gaps were within 0.1 eV of VASP's. Its effect on the slabs is untested.", "warnings": ["r²SCAN often makes a magnetic metal's moments too large, as it may FeNi's.", "HSE06 can miss a magnet's gap by over 1 eV. It makes those of iron(III)'s and chromium(III)'s oxides too wide, and those of manganese(II)'s compounds too narrow.", "Only one relative direction of the two magnets' spins was tried, with their net moments parallel.", "Nothing tests how far the two crystals would react in time, or whether this interface could be grown. Other faces, endings or oxygen contents can give very different values."], "caution": "Some of these results are doubtful; see the notes after them.", "substrate": {"formula": "CoCr2O4", "space_group": "Fd-3m", "lattice_lengths_A": [8.302, 8.302, 8.302], "face": "(110)", "cells_in_the_ending": 1, "outer_planes_before_relaxing": "CrO₂, Co₂Cr₂O₄ at 1.6 Å, Cr₂O₄ at 3.1 Å (the cut goes through a plane of Cr₂O₄, and leaves it partly filled, with CrO₂)", "on_the_relaxed_bare_face": "each element's outermost atom lies at a depth of 0.0 Å for O, 0.2 Å for Cr and 1.4 Å for Co", "hse06_gap_eV": 3.85, "r2scan_rvv10_gap_without_spin_orbit_coupling_eV": 1.65, "spin_orbit_coupling_included": false, "bare_ionisation_energy_eV": 6.66, "bare_electron_affinity_eV": 2.81}, "film": {"formula": "FeNi", "space_group": "P4/mmm", "lattice_lengths_A": [2.498, 2.498, 3.536], "face": "(100)", "cells_in_the_ending": 1, "outer_planes_before_relaxing": "Fe, Ni at 1.2 Å, Fe at 2.5 Å", "on_the_relaxed_bare_face": "each element's outermost atom lies at a depth of 0.0 Å for Fe and 1.2 Å for Ni", "note": "The lattice lengths are the unstrained crystal's, and the bare levels the strained film's.", "bare_work_function_eV": 3.91}, "fit": "6 cells of FeNi(100) on 1 of CoCr₂O₄(110), with [021] along [1-10], in 48.7 Å² and 158 atoms; the film is strained by −4.0% and −4.1% in the plane and +4.5% along its normal", "values": {"electron_barrier_eV": 1.8, "hole_barrier_eV": 2.05, "work_of_separation_J_per_m2": 2.07, "shortest_distance_across_A": 1.84, "interface_dipole_eV": -0.7}, "standard_errors": {}, "definitions": {"electron_barrier_eV": "The substrate's conduction edge less the Fermi level.", "hole_barrier_eV": "The Fermi level less the substrate's valence edge.", "work_of_separation_J_per_m2": "The energy to part the interface into two relaxed slabs, with the film still strained.", "shortest_distance_across_A": "The shortest distance between an atom of the substrate and one of the film.", "interface_dipole_eV": "How far joining raises the film's levels against the substrate's, from where a common vacuum level puts them."}, "search": ["the learned potential PET-MAD, with D3's dispersion, relaxed 32 placings of 2 pairs of endings, and has a work of separation of 2.73 J/m² for this one", "CoCr₂O₄ ends, before relaxing and in one cell of its face, in CrO₂, Co₂Cr₂O₄ at 1.6 Å, Cr₂O₄ at 3.1 Å (the cut goes through a plane of Cr₂O₄, and leaves it partly filled, with CrO₂)", "FeNi ends, before relaxing and in one cell of its face, in Fe, Ni at 1.2 Å, Fe at 2.5 Å", "FeNi's (100) is (110) on the fcc-like axes that are often used for it", "the potential has no spin, and was given Zn in place of Co, Ga in place of Cr and Cr in place of Fe", "in the search, magnetic FeNi kept its bulk's structure throughout"], "other_endings": ["in the same DFT with FeNi ending in Ni, Fe at 1.2 Å, Ni at 2.5 Å, which ranks 0.08 J/m² behind: electron barrier 1.90 eV, hole barrier 1.95 eV, dipole −0.19 eV and work of separation 2.01 J/m², with a bare work function of 4.53 eV for FeNi and Ni–O nearest across (its joined cell's furthest atom, of O, moved 0.29 Å; less sure, for a field in a slab, states deep in a bare slab's gap and an unsettled relaxation)"], "bonding": "shortest distance across 1.84 Å (Fe–O, the film's atom first); contacts within 1.17 times their covalent radii and 0.7 Å of both atoms' shortest: Fe–O 10.3 per nm² at 1.84–2.26 Å, Fe–Cr 8.2 per nm² at 2.52–2.88 Å, Ni–Cr 2.1 per nm² at 2.80 Å, Fe–Co 2.1 per nm² at 2.86 Å", "magnetism": ["bulk CoCr₂O₄ is ferrimagnetic, with 2.6 µB on Co (opposed) and 2.8 µB on Cr and 3.0 µB for each formula unit, which came lowest from 7 collinear starts in VASP's r²SCAN before it was relaxed, by 5 meV for each magnetic atom; longer and non-collinear orders weren't tried, and the real crystal's may differ", "in our DFT code's spheres, which differ from VASP's, its magnetic atoms nearest the interface have 2.2 µB on Cr, against 2.1 µB on Cr at the bare face; inside the slab they have 2.4 µB on Cr and 2.4 µB on Co", "bulk FeNi is ferromagnetic, with 2.9 µB on Fe and 0.7 µB on Ni and 3.5 µB for each formula unit, which came lowest from 10 collinear starts in VASP's r²SCAN before it was relaxed, by 135 meV for each magnetic atom; longer and non-collinear orders weren't tried, and the real crystal's may differ", "in our DFT code's spheres, which differ from VASP's, its magnetic atoms nearest the interface have 2.7 to 3.3 µB on Fe, against 3.1 µB on Fe at the bare face; inside the slab they have 0.8 µB on Ni and 2.8 to 2.9 µB on Fe", "with spins started as in the bulk, the joined cell has 150.7 µB, and its parts 150.8"], "moments_of_the_structures_atoms_bohr_magnetons": [-0.11, 2.1, 0.07, -2.38, -2.25, 2.28, 2.28, -0.05, -0.04, -0.05, -0.05, -0.06, -0.01, 2.32, 2.37, -0.01, -0.05, -2.36, -2.37, 2.38, 2.38, -0.04, -0.03, -0.04, -0.03, -0.03, -0.03, 2.41, 2.4, -0.03, -0.03, -2.38, -2.38, 2.41, 2.41, -0.03, -0.03, -0.03, -0.03, -0.03, -0.03, 2.41, 2.41, -0.03, -0.03, -2.38, -2.38, 2.41, 2.41, -0.03, -0.03, -0.03, -0.03, -0.03, -0.03, 2.41, 2.41, -0.03, -0.03, -2.38, -2.38, 2.41, 2.41, -0.03, -0.03, -0.03, -0.03, -0.03, -0.03, 2.41, 2.39, -0.04, -0.03, -2.37, -2.37, 2.38, 2.41, -0.04, -0.02, -0.04, -0.02, -0.03, -0.02, 2.36, 2.33, -0.02, -0.05, -2.27, -2.31, 2.3, 2.45, -0.01, -0.01, -0.05, -0.04, 0.1, 2.2, 0.02, 0.9, 2.95, 0.82, 2.88, 0.81, 2.86, 0.8, 2.85, 0.84, 2.82, 0.9, 2.94, 0.82, 2.89, 0.8, 2.85, 0.8, 2.8, 0.81, 2.72, 0.9, 2.95, 0.82, 2.88, 0.8, 2.88, 0.8, 2.91, 0.82, 3.26, 0.9, 2.95, 0.82, 2.89, 0.8, 2.88, 0.79, 2.93, 0.82, 3.04, 0.9, 2.95, 0.82, 2.88, 0.8, 2.87, 0.79, 2.88, 0.82, 3.06, 0.9, 2.94, 0.82, 2.89, 0.81, 2.88, 0.79, 2.9, 0.87, 2.79], "structure": {"cell_A": [[5.871, 0.0, 0.0], [0.0, 8.302, 0.0], [0.0, 0.0, 48.0]], "symbols": "O Cr O Co Co Cr Cr O O O O O O Cr Cr O O Co Co Cr Cr O O O O O O Cr Cr O O Co Co Cr Cr O O O O O O Cr Cr O O Co Co Cr Cr O O O O O O Cr Cr O O Co Co Cr Cr O O O O O O Cr Cr O O Co Co Cr Cr O O O O O O Cr Cr O O Co Co Cr Cr O O O O O Cr O Ni Fe Ni Fe Ni Fe Ni Fe Ni Fe Ni Fe Ni Fe Ni Fe Ni Fe Ni Fe Ni Fe Ni Fe Ni Fe Ni Fe Ni Fe Ni Fe Ni Fe Ni Fe Ni Fe Ni Fe Ni Fe Ni Fe Ni Fe Ni Fe Ni Fe Ni Fe Ni Fe Ni Fe Ni Fe Ni Fe", "substrate_atoms": 98, "positions_from_the_learned_potential_A": [[2.95, 0.71, 7.08], [2.94, 7.32, 7.51], [2.94, 5.43, 7.46], [2.94, 2.01, 8.48], [5.87, 8.1, 9.09], [1.6, 5.07, 8.87], [4.27, 5.06, 8.87], [4.33, 7.07, 8.84], [4.45, 3.24, 8.8], [1.55, 7.08, 8.84], [1.42, 3.24, 8.79], [2.93, 5.31, 10.24], [0.0, 5.11, 9.98], [0.0, 3.06, 10.06], [2.93, 7.27, 10.32], [2.94, 0.91, 10.36], [0.0, 1.13, 10.37], [5.87, 6.18, 11.69], [2.94, 4.06, 11.76], [4.39, 1.07, 11.71], [1.48, 1.07, 11.72], [1.31, 3.02, 11.7], [1.57, 7.36, 11.73], [4.56, 3.02, 11.7], [4.3, 7.36, 11.73], [0.0, 1.13, 13.05], [2.94, 0.95, 13.05], [2.94, 7.26, 13.18], [0.0, 3.11, 13.18], [0.0, 5.1, 13.31], [2.94, 5.28, 13.31], [2.94, 2.08, 14.65], [0.0, 0.0, 14.65], [1.47, 5.19, 14.65], [4.4, 5.19, 14.65], [4.27, 7.17, 14.65], [4.53, 3.2, 14.65], [1.6, 7.17, 14.65], [1.34, 3.2, 14.65], [2.94, 5.28, 15.98], [0.0, 5.1, 15.98], [0.0, 3.11, 16.11], [2.94, 7.26, 16.11], [2.94, 0.95, 16.24], [0.0, 1.13, 16.24], [0.0, 6.23, 17.58], [2.94, 4.15, 17.58], [4.4, 1.04, 17.58], [1.47, 1.04, 17.58], [1.34, 3.02, 17.58], [1.6, 7.36, 17.58], [4.53, 3.02, 17.58], [4.27, 7.36, 17.58], [0.0, 1.13, 18.92], [2.94, 0.95, 18.92], [2.94, 7.26, 19.05], [0.0, 3.11, 19.05], [0.0, 5.1, 19.18], [2.94, 5.28, 19.18], [2.94, 2.08, 20.52], [0.0, 0.0, 20.52], [1.47, 5.19, 20.52], [4.4, 5.19, 20.52], [4.27, 7.17, 20.52], [4.53, 3.2, 20.52], [1.6, 7.17, 20.52], [1.34, 3.2, 20.52], [2.94, 5.28, 21.86], [0.0, 5.1, 21.86], [0.0, 3.11, 21.98], [2.94, 7.26, 21.98], [2.94, 0.95, 22.11], [0.0, 1.13, 22.11], [5.86, 6.23, 23.43], [2.94, 4.09, 23.39], [4.42, 1.03, 23.44], [1.47, 1.06, 23.45], [1.31, 3.02, 23.46], [1.6, 7.35, 23.45], [4.55, 3.0, 23.54], [4.29, 7.36, 23.4], [0.01, 1.09, 24.87], [2.95, 0.95, 24.76], [2.98, 7.26, 24.81], [5.81, 3.02, 25.06], [5.81, 5.13, 25.12], [3.09, 5.25, 25.06], [2.94, 2.27, 26.18], [0.11, 0.03, 26.58], [1.53, 5.13, 26.08], [4.47, 5.2, 26.52], [4.35, 7.26, 26.18], [4.54, 3.26, 26.66], [1.69, 7.09, 26.29], [1.34, 3.27, 26.25], [2.24, 4.98, 27.82], [3.12, 7.54, 27.59], [2.34, 1.0, 27.7], [3.22, 7.84, 40.92], [3.22, 1.61, 39.62], [3.22, 7.84, 38.31], [3.22, 1.61, 37.0], [3.22, 7.84, 35.7], [3.22, 1.61, 34.39], [3.22, 7.84, 33.09], [3.22, 1.61, 31.78], [3.22, 7.84, 30.48], [3.22, 1.61, 29.17], [3.22, 3.69, 40.92], [3.22, 5.77, 39.62], [3.22, 3.69, 38.31], [3.22, 5.77, 37.0], [3.22, 3.69, 35.7], [3.22, 5.77, 34.39], [3.22, 3.69, 33.09], [3.22, 5.77, 31.78], [3.22, 3.69, 30.48], [3.22, 5.77, 29.17], [5.17, 0.92, 40.92], [5.17, 3.0, 39.62], [5.17, 0.92, 38.31], [5.17, 3.0, 37.0], [5.17, 0.92, 35.7], [5.17, 3.0, 34.39], [5.17, 0.92, 33.09], [5.17, 3.0, 31.78], [5.17, 0.92, 30.48], [5.17, 3.0, 29.17], [5.17, 5.07, 40.92], [5.17, 7.15, 39.62], [5.17, 5.07, 38.31], [5.17, 7.15, 37.0], [5.17, 5.07, 35.7], [5.17, 7.15, 34.39], [5.17, 5.07, 33.09], [5.17, 7.15, 31.78], [5.17, 5.07, 30.48], [5.17, 7.15, 29.17], [1.26, 2.31, 40.92], [1.26, 4.38, 39.62], [1.26, 2.31, 38.31], [1.26, 4.38, 37.0], [1.26, 2.31, 35.7], [1.26, 4.38, 34.39], [1.26, 2.31, 33.09], [1.26, 4.38, 31.78], [1.26, 2.31, 30.48], [1.26, 4.38, 29.17], [1.26, 6.46, 40.92], [1.26, 0.23, 39.62], [1.26, 6.46, 38.31], [1.26, 0.23, 37.0], [1.26, 6.46, 35.7], [1.26, 0.23, 34.39], [1.26, 6.46, 33.09], [1.26, 0.23, 31.78], [1.26, 6.46, 30.48], [1.26, 0.23, 29.17]], "relaxed_positions_A": [[2.95, 0.71, 7.08], [2.94, 7.32, 7.51], [2.94, 5.43, 7.46], [2.94, 2.01, 8.48], [5.87, 8.1, 9.09], [1.6, 5.07, 8.87], [4.27, 5.06, 8.87], [4.33, 7.07, 8.84], [4.45, 3.24, 8.8], [1.55, 7.08, 8.84], [1.42, 3.24, 8.79], [2.93, 5.31, 10.24], [0.0, 5.11, 9.98], [0.0, 3.06, 10.06], [2.93, 7.27, 10.32], [2.94, 0.91, 10.36], [0.0, 1.13, 10.37], [5.87, 6.18, 11.69], [2.94, 4.06, 11.76], [4.39, 1.07, 11.71], [1.48, 1.07, 11.72], [1.31, 3.02, 11.7], [1.57, 7.36, 11.73], [4.56, 3.02, 11.7], [4.3, 7.36, 11.73], [0.0, 1.13, 13.05], [2.94, 0.95, 13.05], [2.94, 7.26, 13.18], [0.0, 3.11, 13.18], [0.0, 5.1, 13.31], [2.94, 5.28, 13.31], [2.94, 2.08, 14.65], [0.0, 0.0, 14.65], [1.47, 5.19, 14.65], [4.4, 5.19, 14.65], [4.27, 7.17, 14.65], [4.53, 3.2, 14.65], [1.6, 7.17, 14.65], [1.34, 3.2, 14.65], [2.94, 5.28, 15.98], [0.0, 5.1, 15.98], [0.0, 3.11, 16.11], [2.94, 7.26, 16.11], [2.94, 0.95, 16.24], [0.0, 1.13, 16.24], [0.0, 6.23, 17.58], [2.94, 4.15, 17.58], [4.4, 1.04, 17.58], [1.47, 1.04, 17.58], [1.34, 3.02, 17.58], [1.6, 7.36, 17.58], [4.53, 3.02, 17.58], [4.27, 7.36, 17.58], [0.0, 1.13, 18.92], [2.94, 0.95, 18.92], [2.94, 7.26, 19.05], [0.0, 3.11, 19.05], [0.0, 5.1, 19.18], [2.94, 5.28, 19.18], [2.94, 2.08, 20.52], [0.0, 0.0, 20.52], [1.47, 5.19, 20.52], [4.4, 5.19, 20.52], [4.27, 7.17, 20.52], [4.53, 3.2, 20.52], [1.6, 7.17, 20.52], [1.34, 3.2, 20.52], [2.94, 5.28, 21.86], [0.0, 5.1, 21.86], [0.0, 3.11, 21.98], [2.94, 7.26, 21.98], [2.94, 0.95, 22.11], [0.0, 1.13, 22.11], [5.87, 6.21, 23.45], [2.93, 4.1, 23.43], [4.41, 1.04, 23.45], [1.46, 1.04, 23.46], [1.3, 3.01, 23.47], [1.59, 7.35, 23.43], [4.54, 3.0, 23.47], [4.29, 7.36, 23.41], [0.0, 1.1, 24.85], [2.96, 0.93, 24.75], [2.96, 7.25, 24.83], [5.86, 3.07, 25.02], [5.8, 5.08, 25.06], [2.96, 5.27, 25.0], [2.95, 2.23, 26.25], [0.05, -0.04, 26.5], [1.44, 5.18, 26.26], [4.4, 5.16, 26.39], [4.3, 7.18, 26.29], [4.58, 3.22, 26.57], [1.61, 7.14, 26.25], [1.39, 3.29, 26.29], [2.8, 5.26, 27.62], [2.97, 7.53, 27.62], [2.35, 1.0, 27.58], [3.24, 7.9, 40.87], [3.24, 1.68, 39.57], [3.24, 7.9, 38.26], [3.24, 1.68, 36.96], [3.24, 7.9, 35.65], [3.24, 1.67, 34.36], [3.23, 7.91, 33.05], [3.22, 1.66, 31.76], [3.24, 7.89, 30.38], [3.12, 1.68, 29.17], [3.24, 3.75, 40.87], [3.24, 5.83, 39.57], [3.24, 3.75, 38.26], [3.24, 5.83, 36.96], [3.24, 3.75, 35.65], [3.24, 5.83, 34.35], [3.25, 3.75, 33.07], [3.26, 5.83, 31.78], [3.29, 3.69, 30.48], [3.32, 5.71, 29.32], [5.2, 0.98, 40.87], [5.2, 3.06, 39.57], [5.2, 0.98, 38.26], [5.2, 3.06, 36.96], [5.2, 0.98, 35.65], [5.2, 3.06, 34.36], [5.19, 0.98, 33.05], [5.2, 3.05, 31.74], [5.14, 1.05, 30.36], [5.21, 3.12, 28.74], [5.2, 5.13, 40.87], [5.2, 7.21, 39.57], [5.2, 5.13, 38.26], [5.2, 7.21, 36.96], [5.2, 5.13, 35.65], [5.19, 7.21, 34.35], [5.21, 5.13, 33.05], [5.19, 7.22, 31.71], [5.26, 5.07, 30.45], [5.24, 7.16, 29.05], [1.28, 2.37, 40.87], [1.28, 4.44, 39.57], [1.28, 2.37, 38.26], [1.28, 4.44, 36.96], [1.28, 2.37, 35.65], [1.28, 4.45, 34.35], [1.28, 2.38, 33.06], [1.32, 4.46, 31.74], [1.23, 2.44, 30.45], [1.27, 4.47, 29.05], [1.28, 6.52, 40.87], [1.28, 0.29, 39.57], [1.28, 6.52, 38.26], [1.28, 0.29, 36.96], [1.28, 6.52, 35.65], [1.28, 0.3, 34.35], [1.28, 6.53, 33.04], [1.27, 0.31, 31.71], [1.28, 6.55, 30.41], [1.16, 0.39, 29.14]], "largest_force_eV_per_A": 0.862}, "notes_on_the_results": {"warnings": ["Alone, the slab of CoCr₂O₄ has states deep in its gap, as a face that isn't fully reconstructed does. Its bare levels, the dipole and the work may therefore be far from a real surface's, and so may the line-up where the crystals hardly bond.", "Relaxation hadn't settled in the joined cell (0.86 eV/Å)."]}, "run_times": ["structure search with the learned potential PET-MAD and D3 (158 atoms): 396 s on 16 vCPUs (AMD EPYC).", "r²SCAN+rVV10 potentials and edges of a bulk crystal in our DFT code (14 atoms): 11 s on 16 vCPUs (AMD EPYC).", "HSE06 band edges of a bulk crystal in our DFT code (14 atoms): 33 s on 16 vCPUs (AMD EPYC).", "r²SCAN+rVV10 relaxation of a slab in our DFT code, 9 runs (60 to 158 atoms): 131 to 6,970 s each on 16 vCPUs (Intel Xeon).", "r²SCAN+rVV10 single point of a slab in our DFT code, 2 runs (158 atoms): 1,932 to 2,029 s each on 60 vCPUs (AMD EPYC, Intel Xeon).", "r²SCAN+rVV10 single point of a slab in our DFT code, 3 runs (60 to 98 atoms): 129 to 1,067 s each on 16 vCPUs (Intel Xeon)."]}